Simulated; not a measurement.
{"series": "Adsorption of NH3 on amorphous HfO₂, beyond DFT", "what_changes": "how the surface is ended", "about": "These values are gathered from the members' own records, and the series may have further members that aren't given here. A pair of members is compared in the methods that have both. The methods disagree on it if two put it in opposite orders, each by more than any stated margin, and it's otherwise too close to tell if one is within that margin. Signs are counted likewise. A percentage is null where the mean size is within the margin. Agreement between methods doesn't show that they're right.", "quantities": [{"quantity": "adsorption energy, in eV", "methods_and_checks": ["Plane-wave PAW DFT, with one adsorbate in a periodic slab's cell. A learned potential proposed the poses, r²SCAN+rVV10 relaxed the best, and the other functionals took its lowest structure, which they relaxed again on metals and left as it was elsewhere, so another form may be lower in them. Each value is for the lowest structure found in which the adsorbate stays whole, counted from the clean slab and the free adsorbate, and is negative for binding. A member that reacted in every start, or in effect in its lowest structure, is missing. Reactions weren't searched for and no barrier was calculated, so a member with no remark on a lower product may be only metastable too. Members can also differ in their cell, as each one's coverage shows, and unlike surfaces in their slab's thickness and in how fully they're ended. The methods beyond DFT are single points on r²SCAN+rVV10's structures. The RPA takes the whole slab and PBEsol's orbitals, and rSE adds renormalised single excitations. A CCSD(T)-corrected value is RPA+rSE's on the slab, or failing that r²SCAN+rVV10's, plus CCSD(T)'s difference from it on a capped cluster."], "members": [{"member": "amorphous HfO₂ with 6.7 F per nm²", "note": "0.8 per nm²; N bonded to the surface's Hf at 2.33 Å, hydrogen-bonded, with 1 Hf–F bond of the slab opened; counted from a metastable form of the clean slab; in r²SCAN+rVV10 its class is unchecked against measurements; in RPA+rSE its class is unchecked against measurements", "RPA+rSE": -1.53, "RPA": -1.54, "r²SCAN+rVV10": -1.63, "rev-vdW-DF2": -1.47, "RPBE-D3": -1.43, "HSE06-D3": -1.61, "ωB97M-V": -1.58}, {"member": "amorphous HfO₂ with 6.7 OH per nm²", "note": "0.8 per nm²; N bonded to the surface's Hf at 2.42 Å, reaching below the outermost atoms; in r²SCAN+rVV10 its class is unchecked against measurements; in RPA+rSE its class is unchecked against measurements", "RPA+rSE": -1.06, "RPA": -0.94, "r²SCAN+rVV10": -1.06, "rev-vdW-DF2": -0.93, "RPBE-D3": -0.9, "HSE06-D3": -1.03, "ωB97M-V": -1.07}], "agreement": {"margin": 0.05, "all methods": {"on_each_member's_sign": {"agree": 2, "disagree": 0}, "on_each_pair's_order": {"agree": 1, "disagree": 0}}, "RPA against RPA+rSE": {"on_each_member's_sign": {"agree": 2, "disagree": 0}, "on_each_pair's_order": {"agree": 1, "disagree": 0}, "mean_difference": 0.055, "mean_absolute_difference_as_percent_of_the_mean_size": 5.0, "mean_absolute_difference_in_changes_between_members_as_percent_of_their_mean_size": 27.7}, "r²SCAN+rVV10 against RPA+rSE": {"on_each_member's_sign": {"agree": 2, "disagree": 0}, "on_each_pair's_order": {"agree": 1, "disagree": 0}, "mean_difference": -0.05, "mean_absolute_difference_as_percent_of_the_mean_size": 3.9, "mean_absolute_difference_in_changes_between_members_as_percent_of_their_mean_size": 21.3}, "rev-vdW-DF2 against RPA+rSE": {"on_each_member's_sign": {"agree": 2, "disagree": 0}, "on_each_pair's_order": {"agree": 1, "disagree": 0}, "mean_difference": 0.095, "mean_absolute_difference_as_percent_of_the_mean_size": 7.3, "mean_absolute_difference_in_changes_between_members_as_percent_of_their_mean_size": 14.9}, "RPBE-D3 against RPA+rSE": {"on_each_member's_sign": {"agree": 2, "disagree": 0}, "on_each_pair's_order": {"agree": 1, "disagree": 0}, "mean_difference": 0.13, "mean_absolute_difference_as_percent_of_the_mean_size": 10.0, "mean_absolute_difference_in_changes_between_members_as_percent_of_their_mean_size": 12.8}, "HSE06-D3 against RPA+rSE": {"on_each_member's_sign": {"agree": 2, "disagree": 0}, "on_each_pair's_order": {"agree": 1, "disagree": 0}, "mean_difference": -0.025, "mean_absolute_difference_as_percent_of_the_mean_size": 4.2, "mean_absolute_difference_in_changes_between_members_as_percent_of_their_mean_size": 23.4}, "ωB97M-V against RPA+rSE": {"on_each_member's_sign": {"agree": 2, "disagree": 0}, "on_each_pair's_order": {"agree": 1, "disagree": 0}, "mean_difference": -0.03, "mean_absolute_difference_as_percent_of_the_mean_size": 2.3, "mean_absolute_difference_in_changes_between_members_as_percent_of_their_mean_size": 8.5}}}]}